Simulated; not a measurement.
{"material": "P6/mmm ThNi₂(0001) on P6₃/m Ca₅P₃O₁₂F(11-20)", "family": "metals on semiconductors and insulators", "design": {"substrate": "Ca5P3O12F", "film": "ThNi2", "fit": 1}, "method": "One abrupt interface between two stoichiometric slabs in vacuum, at 0 K, with the film strained to the substrate. Indices are on the axes of each space group's standard setting. Each crystal was relaxed beforehand in r²SCAN+rVV10 in VASP. The learned potential PET-MAD ranked its faces and endings, and with D3 chose the arrangement, and but for magnetic metals and some other magnets set the film's thinning and inner displacements and each slab's far face, which DFT holds as they are. r²SCAN+rVV10 in our DFT code (PAW, 480 eV, dipole correction) relaxed up to 6 Å on each side of the interface, and the same atoms of each slab alone, for up to three pairs of endings. The values are those of the pair with the highest work of separation less the cost of its two cuts, which is the potential's less what the bare slabs gain in DFT. Band edges are those of the unstrained bulk crystals in HSE06, plus any spin–orbit shift from r²SCAN in VASP, lined up by the atoms' potentials in each slab's middle, and followed to the interface along any field there.", "check_against_measurements": {"summary": "The barriers were compared with published measurements on 249 pairs, whatever face was measured and with a pair's two barriers related by its measured gap, and were 0.45 eV off for electrons and 0.53 for holes (root mean square), with the largest misses on wide gaps. Their differences between two substrates under one metal beat predicting none, though for electrons only narrowly without the gaps of over 5 eV, but those between two metals on one substrate didn't: they were 0.44 eV off against 0.38, though 70% of those measured at 0.2 eV or more had the right sign. The works were compared with those of 62 pairs, mostly from liquid drops on ceramics or glass and then raised by 28% (the median by which the solid metals' calculated surface energies exceed their liquids' measured surface tensions), and were 0.76 J/m² too high on average, most of all on nitrides, SiC and diamond, and their differences were worse than predicting none (1.04 against 0.54 J/m²). The dipole is unchecked. Where two metals' barriers were calculated to differ by 0.65 eV or more, the measured difference was typically a third of that, so a ranking of metals is the calculation's, and may not hold in real contacts. The 25 electron barriers that were calculated at 0.6 eV or less, with 1.5 eV or more for holes, were 0.5 eV too low on average. About a fifth of the library was added after this comparison: most of its magnets, ordered alloys and semimetals, every crystal of over 24 atoms, and those with Pr, Nd or a noble gas. Eleven electron barriers with those metals, seven of them Cr's, were then 0.77 eV off, or 0.43 without Cr on BN, which was 2.2 eV too low. Three more were stopped unfinished.", "properties": {"electron barrier": {"bar": "missed, with an error in a change of substrate of 0.63 eV, against a bar of 0.40 and 1.31 for predicting no change", "least_change_taken_as_resolved": "0.65 eV"}, "hole barrier": {"bar": "missed, with an error in a change of substrate of 0.80 eV, against a bar of 0.40 and 1.71 for predicting no change", "least_change_taken_as_resolved": "0.8 eV"}}, "failed": {"a barrier's change between two metals on one substrate": "an error of 0.44 eV, against a bar of 0.40 and 0.38 for predicting no change", "work of separation": "an error in a change of 1.04 J/m², against a bar of 0.45 and 0.54 for predicting no change"}}, "known_limit": "Against measurements of liquid metals on crystals with a gap, this method's works of separation did worse than predicting no change. They are those of ideal, clean faces, and can be many times the measured ones, above all on diamond, SiC and nitrides.", "warnings": ["Only those faces of Ca₅P₃O₁₂F that have small cells were tried, so it may have one of lower energy.", "Nothing tests how far the two crystals would react in time, or whether this interface could be grown. Other faces, endings or oxygen contents can give very different values."], "caution": "Some of these results are doubtful; see the notes after them.", "substrate": {"formula": "Ca5P3O12F", "space_group": "P6_3/m", "lattice_lengths_A": [9.32, 9.32, 6.859], "face": "(11-20)", "cells_in_the_ending": 1, "outer_planes_before_relaxing": "Ca₂OF, O₄ at 1.1 Å, Ca₂PO at 1.4 Å, PO₂ at 1.9 Å (the cut goes through a plane of Ca₄O₂F₂, and leaves it partly filled, with Ca₂OF)", "on_the_relaxed_bare_face": "each element's outermost atom lies at a depth of 0.0 Å for O, 0.6 Å for F, 0.7 Å for Ca and 1.3 Å for P", "hse06_gap_eV": 7.54, "r2scan_rvv10_gap_without_spin_orbit_coupling_eV": 6.38, "spin_orbit_coupling_included": false, "bare_ionisation_energy_eV": 7.09, "bare_electron_affinity_eV": -0.45}, "film": {"formula": "ThNi2", "space_group": "P6/mmm", "lattice_lengths_A": [4.066, 4.066, 3.759], "face": "(0001)", "cells_in_the_ending": 1, "outer_planes_before_relaxing": "Ni₂, Th at 1.9 Å", "on_the_relaxed_bare_face": "each element's outermost atom lies at a depth of 0.0 Å for Ni and 1.7 Å for Th", "note": "The lattice lengths are the unstrained crystal's, and the bare levels the strained film's.", "bare_work_function_eV": 4.79}, "fit": "8 cells of ThNi₂(0001) on 1 of Ca₅P₃O₁₂F(11-20), with [1-100] along [0001], in 110.7 Å² and 264 atoms; the film is strained by −0.7% and −2.6% in the plane and +2.2% along its normal", "values": {"electron_barrier_eV": 3.71, "hole_barrier_eV": 3.83, "work_of_separation_J_per_m2": 0.82, "shortest_distance_across_A": 1.97, "interface_dipole_eV": 1.53}, "standard_errors": {}, "definitions": {"electron_barrier_eV": "The substrate's conduction edge less the Fermi level.", "hole_barrier_eV": "The Fermi level less the substrate's valence edge.", "work_of_separation_J_per_m2": "The energy to part the interface into two relaxed slabs, with the film still strained.", "shortest_distance_across_A": "The shortest distance between an atom of the substrate and one of the film.", "interface_dipole_eV": "How far joining raises the film's levels against the substrate's, from where a common vacuum level puts them."}, "search": ["the learned potential PET-MAD, with D3's dispersion, relaxed 32 placings of 2 pairs of endings, and has a work of separation of 0.80 J/m² for this one", "Ca₅P₃O₁₂F ends, before relaxing and in one cell of its face, in Ca₂OF, O₄ at 1.1 Å, Ca₂PO at 1.4 Å, PO₂ at 1.9 Å (the cut goes through a plane of Ca₄O₂F₂, and leaves it partly filled, with Ca₂OF)", "ThNi₂ ends, before relaxing and in one cell of its face, in Ni₂, Th at 1.9 Å"], "other_endings": ["in the same DFT with ThNi₂ ending in Th, Ni₂ at 1.9 Å, which ranks 0.03 J/m² behind: electron barrier 2.19 eV, hole barrier 5.36 eV, dipole +1.49 eV and work of separation 0.81 J/m², with a bare work function of 3.22 eV for ThNi₂ and Th–F nearest across (its joined cell's furthest atom, of Ni, moved 1.73 Å; less sure, for a rearranged joined cell)"], "bonding": "shortest distance across 1.97 Å (Ni–O, the film's atom first); contacts within 1.17 times their covalent radii and 0.7 Å of both atoms' shortest: Ni–O 2.7 per nm² at 1.97–2.11 Å, Ni–F 0.9 per nm² at 2.08 Å, Ni–Ca 9.0 per nm² at 2.86–3.26 Å, Th–Ca 0.9 per nm² at 3.66 Å", "structure": {"cell_A": [[6.859, 0.0, 0.0], [0.0, 16.142, 0.0], [0.0, 0.0, 48.0]], "symbols": "O Ca Ca F O O O O P Ca Ca O P O O O O O O P Ca Ca P O O O O O O P O Ca Ca P O O O O O Ca Ca Ca Ca F F O O O O O P Ca Ca O P O O O O O O P Ca Ca P O O O O O O P O Ca Ca P O O O O O Ca Ca Ca Ca F F O O O O O P Ca Ca O P O O O O O O P Ca Ca P O O O O O O P O Ca Ca P O O O O O Ca Ca Ca Ca F F O O O O O P Ca Ca O P O O O O O O P Ca Ca P O O O O O O P O Ca Ca P O O O O Ca Ca F O Th Ni Ni Th Ni Ni Th Ni Ni Th Ni Ni Th Ni Ni Th Ni Ni Th Ni Ni Th Ni Ni Th Ni Ni Th Ni Ni Th Ni Ni Th Ni Ni Th Ni Ni Th Ni Ni Th Ni Ni Th Ni Ni Th Ni Ni Th Ni Ni Th Ni Ni Th Ni Ni Th Ni Ni Th Ni Ni Th Ni Ni Th Ni Ni Th Ni Ni Th Ni Ni Th Ni Ni Th Ni Ni Th Ni Ni Th Ni Ni Th Ni Ni Th Ni Ni", "substrate_atoms": 168, "positions_from_the_learned_potential_A": [[1.61, 7.06, 7.14], [0.19, 10.88, 7.82], [0.27, 5.38, 7.89], [5.16, 16.05, 7.69], [1.57, 12.49, 8.07], [2.69, 2.26, 8.27], [0.26, 3.02, 8.3], [1.63, 9.36, 8.26], [1.68, 7.84, 8.45], [4.99, 1.93, 8.63], [5.11, 14.26, 8.89], [5.15, 11.89, 8.7], [1.65, 3.09, 9.01], [1.98, 4.6, 9.13], [5.21, 5.47, 9.07], [0.42, 7.36, 9.29], [2.88, 7.52, 9.36], [2.9, 14.22, 9.37], [0.43, 14.19, 9.54], [1.68, 13.29, 9.36], [1.7, 0.15, 9.82], [5.04, 7.87, 9.96], [5.14, 11.07, 10.02], [3.99, 10.07, 10.16], [6.42, 10.18, 9.95], [6.32, 0.7, 10.27], [3.85, 0.72, 10.4], [1.57, 2.51, 10.46], [4.94, 3.36, 10.5], [5.16, 4.89, 10.48], [1.76, 12.38, 10.62], [1.78, 9.99, 10.84], [1.79, 6.07, 10.96], [5.13, 0.26, 11.12], [5.12, 14.88, 11.31], [4.04, 5.6, 11.28], [6.47, 5.17, 11.26], [5.17, 12.02, 11.23], [1.72, 15.15, 11.85], [6.83, 2.76, 12.09], [0.02, 13.44, 12.08], [3.42, 13.42, 12.12], [3.38, 2.64, 12.11], [1.76, 8.08, 12.11], [5.29, 8.09, 12.16], [5.18, 1.01, 12.46], [1.74, 4.17, 12.88], [2.96, 10.85, 12.89], [0.49, 10.83, 12.88], [1.71, 1.28, 12.99], [1.71, 15.9, 13.19], [5.14, 10.08, 13.2], [5.14, 6.12, 13.3], [5.14, 3.77, 13.45], [1.71, 11.29, 13.69], [1.71, 12.83, 13.72], [5.14, 13.51, 13.77], [0.48, 15.45, 13.99], [2.95, 15.45, 13.99], [2.95, 6.01, 14.1], [0.48, 6.01, 14.1], [1.71, 5.1, 14.11], [1.71, 8.13, 14.39], [5.14, 16.08, 14.49], [5.14, 2.97, 14.77], [3.91, 2.06, 14.78], [6.38, 2.06, 14.78], [6.38, 8.76, 14.89], [3.91, 8.76, 14.89], [1.71, 10.7, 15.1], [5.14, 11.38, 15.16], [5.14, 12.93, 15.19], [1.71, 4.3, 15.42], [1.71, 1.95, 15.57], [1.71, 14.14, 15.68], [5.14, 8.31, 15.68], [5.14, 6.79, 15.89], [3.91, 13.39, 15.98], [6.38, 13.39, 15.98], [5.14, 3.91, 15.99], [1.71, 7.09, 16.5], [0.0, 10.76, 16.77], [6.85, 5.38, 16.77], [3.43, 5.38, 16.77], [3.42, 10.76, 16.77], [1.71, 16.14, 16.77], [5.14, 16.14, 16.77], [5.14, 9.06, 17.03], [1.71, 12.23, 17.55], [2.95, 2.76, 17.56], [0.48, 2.76, 17.56], [1.71, 9.35, 17.65], [1.71, 7.83, 17.85], [5.14, 2.01, 17.86], [5.14, 14.2, 17.96], [5.14, 11.84, 18.11], [1.71, 3.22, 18.35], [1.71, 4.76, 18.38], [5.14, 5.44, 18.43], [0.48, 7.38, 18.65], [2.95, 7.38, 18.65], [2.95, 14.08, 18.76], [0.48, 14.08, 18.76], [1.71, 13.17, 18.77], [1.71, 0.06, 19.05], [5.14, 8.01, 19.15], [5.14, 11.04, 19.43], [3.91, 10.13, 19.44], [6.38, 10.13, 19.44], [6.38, 0.69, 19.55], [3.91, 0.69, 19.55], [1.71, 2.63, 19.76], [5.14, 3.31, 19.82], [5.14, 4.85, 19.85], [1.71, 12.37, 20.08], [1.71, 10.02, 20.23], [1.71, 6.06, 20.34], [5.14, 0.24, 20.34], [5.13, 14.87, 20.56], [3.92, 5.31, 20.67], [6.39, 5.29, 20.65], [5.16, 11.98, 20.66], [1.75, 15.17, 21.11], [0.0, 2.73, 21.39], [6.83, 13.5, 21.4], [3.41, 13.41, 21.45], [3.44, 2.69, 21.44], [1.86, 8.07, 21.39], [5.18, 8.05, 21.44], [5.15, 1.0, 21.7], [1.75, 4.17, 22.22], [3.02, 10.93, 22.25], [0.56, 10.6, 22.19], [1.68, 1.27, 22.32], [1.69, 15.88, 22.48], [5.2, 10.08, 22.52], [5.18, 6.1, 22.64], [5.2, 3.73, 22.91], [1.7, 11.24, 23.01], [1.53, 12.77, 23.02], [5.09, 13.61, 23.15], [0.42, 15.4, 23.18], [2.91, 15.42, 23.29], [2.95, 6.02, 23.54], [0.53, 6.13, 23.25], [1.67, 5.13, 23.42], [1.64, 8.23, 23.59], [5.13, 16.04, 23.73], [5.11, 2.89, 24.22], [3.86, 1.99, 24.08], [6.31, 1.95, 24.28], [6.35, 8.67, 24.19], [3.88, 8.74, 24.25], [1.72, 10.63, 24.4], [5.36, 11.46, 24.43], [5.08, 12.96, 24.55], [1.61, 4.33, 24.74], [1.67, 2.02, 24.74], [1.61, 14.11, 24.91], [5.15, 8.25, 25.01], [5.15, 6.74, 25.26], [3.69, 13.09, 25.21], [6.14, 13.73, 25.4], [5.0, 3.81, 25.43], [3.43, 5.39, 25.77], [3.54, 10.7, 25.67], [1.53, 0.05, 25.69], [5.05, 9.0, 26.39], [6.77, 15.83, 40.86], [2.19, 15.83, 39.26], [1.07, 1.7, 39.27], [6.76, 15.82, 37.22], [2.18, 15.82, 35.38], [1.06, 1.7, 35.38], [6.76, 15.82, 33.45], [2.2, 15.84, 31.67], [1.07, 1.7, 31.57], [6.76, 15.88, 29.29], [2.15, 0.4, 27.65], [0.29, 2.11, 27.72], [6.77, 3.72, 40.86], [2.19, 3.72, 39.26], [1.07, 5.74, 39.27], [6.76, 3.72, 37.22], [2.18, 3.72, 35.38], [1.06, 5.74, 35.38], [6.76, 3.72, 33.45], [2.17, 3.73, 31.6], [1.03, 5.73, 31.58], [6.72, 3.75, 29.65], [2.61, 2.94, 27.72], [1.05, 4.73, 27.62], [3.34, 1.7, 40.86], [5.62, 1.7, 39.26], [4.5, 3.72, 39.27], [3.33, 1.7, 37.22], [5.61, 1.7, 35.38], [4.49, 3.72, 35.38], [3.34, 1.7, 33.45], [5.66, 1.76, 31.61], [4.47, 3.75, 31.61], [3.38, 1.62, 29.71], [4.82, 1.2, 27.65], [5.0, 3.6, 27.59], [6.77, 7.76, 40.86], [2.19, 7.75, 39.26], [1.07, 9.77, 39.27], [6.76, 7.75, 37.22], [2.18, 7.75, 35.38], [1.06, 9.77, 35.38], [6.76, 7.75, 33.45], [2.16, 7.71, 31.56], [1.07, 9.73, 31.57], [6.64, 7.73, 29.57], [1.68, 7.03, 27.83], [1.49, 9.43, 27.9], [3.34, 5.74, 40.86], [5.62, 5.74, 39.26], [4.5, 7.76, 39.27], [3.33, 5.74, 37.22], [5.61, 5.73, 35.38], [4.49, 7.75, 35.38], [3.34, 5.74, 33.45], [5.59, 5.77, 31.58], [4.43, 7.74, 31.54], [3.3, 5.59, 29.43], [5.87, 6.05, 27.73], [3.88, 8.01, 27.78], [6.77, 11.79, 40.86], [2.19, 11.79, 39.26], [1.07, 13.81, 39.27], [6.76, 11.79, 37.22], [2.18, 11.79, 35.38], [1.06, 13.81, 35.38], [6.76, 11.79, 33.45], [2.18, 11.75, 31.66], [1.08, 13.82, 31.6], [6.8, 11.9, 29.56], [2.0, 11.8, 27.96], [1.74, 14.17, 27.96], [3.34, 9.77, 40.86], [5.62, 9.77, 39.26], [4.5, 11.79, 39.27], [3.33, 9.77, 37.22], [5.61, 9.77, 35.38], [4.49, 11.79, 35.38], [3.34, 9.77, 33.45], [5.64, 9.72, 31.56], [4.55, 11.77, 31.66], [3.38, 9.87, 29.62], [5.93, 9.82, 27.96], [4.39, 12.34, 28.03], [3.34, 13.81, 40.86], [5.62, 13.81, 39.26], [4.5, 15.83, 39.27], [3.33, 13.81, 37.22], [5.61, 13.81, 35.38], [4.49, 15.82, 35.38], [3.34, 13.81, 33.45], [5.66, 13.84, 31.61], [4.55, 15.88, 31.65], [3.39, 13.82, 29.88], [6.23, 13.76, 27.44], [4.13, 15.01, 27.76]], "relaxed_positions_A": [[1.61, 7.06, 7.14], [0.19, 10.88, 7.82], [0.27, 5.38, 7.89], [5.16, 16.05, 7.69], [1.57, 12.49, 8.07], [2.69, 2.26, 8.27], [0.26, 3.02, 8.3], [1.63, 9.36, 8.26], [1.68, 7.84, 8.45], [4.99, 1.93, 8.63], [5.11, 14.26, 8.89], [5.15, 11.89, 8.7], [1.65, 3.09, 9.01], [1.98, 4.6, 9.13], [5.21, 5.47, 9.07], [0.42, 7.36, 9.29], [2.88, 7.52, 9.36], [2.9, 14.22, 9.37], [0.43, 14.19, 9.54], [1.68, 13.29, 9.36], [1.7, 0.15, 9.82], [5.04, 7.87, 9.96], [5.14, 11.07, 10.02], [3.99, 10.07, 10.16], [6.42, 10.18, 9.95], [6.32, 0.7, 10.27], [3.85, 0.72, 10.4], [1.57, 2.51, 10.46], [4.94, 3.36, 10.5], [5.16, 4.89, 10.48], [1.76, 12.38, 10.62], [1.78, 9.99, 10.84], [1.79, 6.07, 10.96], [5.13, 0.26, 11.12], [5.12, 14.88, 11.31], [4.04, 5.6, 11.28], [6.47, 5.17, 11.26], [5.17, 12.02, 11.23], [1.72, 15.15, 11.85], [6.83, 2.76, 12.09], [0.02, 13.44, 12.08], [3.42, 13.42, 12.12], [3.38, 2.64, 12.11], [1.76, 8.08, 12.11], [5.29, 8.09, 12.16], [5.18, 1.01, 12.46], [1.74, 4.17, 12.88], [2.96, 10.85, 12.89], [0.49, 10.83, 12.88], [1.71, 1.28, 12.99], [1.71, 15.9, 13.19], [5.14, 10.08, 13.2], [5.14, 6.12, 13.3], [5.14, 3.77, 13.45], [1.71, 11.29, 13.69], [1.71, 12.83, 13.72], [5.14, 13.51, 13.77], [0.48, 15.45, 13.99], [2.95, 15.45, 13.99], [2.95, 6.01, 14.1], [0.48, 6.01, 14.1], [1.71, 5.1, 14.11], [1.71, 8.13, 14.39], [5.14, 16.08, 14.49], [5.14, 2.97, 14.77], [3.91, 2.06, 14.78], [6.38, 2.06, 14.78], [6.38, 8.76, 14.89], [3.91, 8.76, 14.89], [1.71, 10.7, 15.1], [5.14, 11.38, 15.16], [5.14, 12.93, 15.19], [1.71, 4.3, 15.42], [1.71, 1.95, 15.57], [1.71, 14.14, 15.68], [5.14, 8.31, 15.68], [5.14, 6.79, 15.89], [3.91, 13.39, 15.98], [6.38, 13.39, 15.98], [5.14, 3.91, 15.99], [1.71, 7.09, 16.5], [0.0, 10.76, 16.77], [6.85, 5.38, 16.77], [3.43, 5.38, 16.77], [3.42, 10.76, 16.77], [1.71, 16.14, 16.77], [5.14, 16.14, 16.77], [5.14, 9.06, 17.03], [1.71, 12.23, 17.55], [2.95, 2.76, 17.56], [0.48, 2.76, 17.56], [1.71, 9.35, 17.65], [1.71, 7.83, 17.85], [5.14, 2.01, 17.86], [5.14, 14.2, 17.96], [5.14, 11.84, 18.11], [1.71, 3.22, 18.35], [1.71, 4.76, 18.38], [5.14, 5.44, 18.43], [0.48, 7.38, 18.65], [2.95, 7.38, 18.65], [2.95, 14.08, 18.76], [0.48, 14.08, 18.76], [1.71, 13.17, 18.77], [1.71, 0.06, 19.05], [5.14, 8.01, 19.15], [5.14, 11.04, 19.43], [3.91, 10.13, 19.44], [6.38, 10.13, 19.44], [6.38, 0.69, 19.55], [3.91, 0.69, 19.55], [1.71, 2.63, 19.76], [5.14, 3.31, 19.82], [5.14, 4.85, 19.85], [1.71, 12.37, 20.08], [1.71, 10.02, 20.23], [1.71, 6.06, 20.34], [5.14, 0.24, 20.34], [5.13, 14.87, 20.56], [3.92, 5.31, 20.66], [6.39, 5.29, 20.64], [5.17, 11.98, 20.65], [1.72, 15.16, 21.11], [0.01, 2.72, 21.4], [6.83, 13.49, 21.42], [3.42, 13.41, 21.46], [3.44, 2.69, 21.46], [1.87, 8.07, 21.4], [5.18, 8.06, 21.45], [5.15, 0.99, 21.7], [1.76, 4.17, 22.22], [3.03, 10.92, 22.22], [0.56, 10.64, 22.18], [1.69, 1.26, 22.32], [1.7, 15.87, 22.47], [5.22, 10.07, 22.56], [5.2, 6.1, 22.66], [5.22, 3.72, 22.88], [1.73, 11.23, 23.0], [1.58, 12.77, 23.02], [5.08, 13.58, 23.18], [0.44, 15.39, 23.21], [2.94, 15.38, 23.24], [2.98, 6.02, 23.53], [0.56, 6.14, 23.24], [1.69, 5.13, 23.42], [1.71, 8.22, 23.62], [5.13, 16.03, 23.75], [5.12, 2.9, 24.19], [3.86, 2.01, 24.06], [6.32, 1.94, 24.26], [6.42, 8.68, 24.2], [3.96, 8.78, 24.32], [1.78, 10.61, 24.38], [5.38, 11.43, 24.46], [5.11, 12.93, 24.58], [1.63, 4.33, 24.73], [1.68, 2.02, 24.77], [1.63, 14.09, 24.92], [5.23, 8.26, 25.05], [5.18, 6.75, 25.22], [3.73, 13.06, 25.29], [6.18, 13.69, 25.4], [5.03, 3.84, 25.4], [3.46, 5.4, 25.77], [3.57, 10.64, 25.71], [1.74, 0.04, 25.67], [5.19, 8.98, 26.46], [6.69, 15.89, 40.82], [2.11, 15.89, 39.22], [0.99, 1.77, 39.23], [6.68, 15.89, 37.18], [2.1, 15.89, 35.34], [0.98, 1.77, 35.34], [6.69, 15.89, 33.41], [2.11, 15.83, 31.67], [1.05, 1.75, 31.58], [6.68, 15.87, 29.34], [2.11, 0.29, 27.7], [0.34, 2.03, 27.74], [6.69, 3.79, 40.82], [2.11, 3.79, 39.22], [0.99, 5.8, 39.23], [6.68, 3.78, 37.18], [2.1, 3.78, 35.34], [0.98, 5.8, 35.34], [6.69, 3.78, 33.41], [2.05, 3.87, 31.58], [0.98, 5.93, 31.54], [6.71, 3.81, 29.6], [2.72, 2.89, 27.67], [0.93, 4.44, 27.42], [3.26, 1.77, 40.82], [5.54, 1.77, 39.22], [4.42, 3.79, 39.23], [3.25, 1.77, 37.18], [5.53, 1.77, 35.34], [4.41, 3.78, 35.34], [3.26, 1.77, 33.41], [5.63, 1.82, 31.58], [4.36, 3.78, 31.58], [3.28, 1.67, 29.7], [4.86, 1.27, 27.72], [5.13, 3.63, 27.49], [6.69, 7.82, 40.82], [2.11, 7.82, 39.22], [0.99, 9.84, 39.23], [6.68, 7.82, 37.18], [2.1, 7.82, 35.34], [0.98, 9.84, 35.34], [6.69, 7.82, 33.41], [2.17, 7.88, 31.52], [0.89, 9.8, 31.49], [6.67, 7.92, 29.4], [1.55, 6.69, 27.77], [1.78, 9.04, 27.71], [3.26, 5.81, 40.82], [5.54, 5.8, 39.22], [4.42, 7.82, 39.23], [3.25, 5.8, 37.18], [5.53, 5.8, 35.34], [4.41, 7.82, 35.34], [3.26, 5.8, 33.41], [5.56, 5.77, 31.49], [4.43, 7.76, 31.41], [3.3, 5.63, 29.42], [5.92, 6.02, 27.78], [3.86, 7.73, 27.79], [6.69, 11.86, 40.82], [2.11, 11.86, 39.22], [0.99, 13.88, 39.23], [6.68, 11.86, 37.18], [2.1, 11.85, 35.34], [0.98, 13.87, 35.34], [6.69, 11.86, 33.41], [2.09, 11.77, 31.6], [0.92, 13.82, 31.57], [6.56, 11.98, 29.43], [1.65, 11.49, 27.82], [1.67, 13.96, 27.9], [3.26, 9.84, 40.82], [5.54, 9.84, 39.22], [4.42, 11.86, 39.23], [3.25, 9.84, 37.18], [5.53, 9.84, 35.34], [4.41, 11.86, 35.34], [3.26, 9.84, 33.41], [5.49, 9.79, 31.4], [4.42, 11.81, 31.58], [3.23, 9.94, 29.52], [6.56, 10.04, 27.42], [3.88, 12.66, 27.71], [3.26, 13.88, 40.82], [5.54, 13.87, 39.22], [4.42, 15.89, 39.23], [3.25, 13.87, 37.18], [5.53, 13.87, 35.34], [4.41, 15.89, 35.34], [3.26, 13.87, 33.41], [5.51, 13.89, 31.56], [4.46, 15.97, 31.64], [3.23, 13.9, 29.83], [6.13, 13.76, 27.46], [4.17, 15.14, 27.82]], "largest_force_eV_per_A": 0.055}, "notes_on_the_results": {"warnings": ["Ca₅P₃O₁₂F's bare levels, and so the dipole, are those of its partly filled plane, and may be far from a real surface's. So may the line-up, where the crystals hardly bond.", "The joined cell has rearranged, moving an atom of Ni in ThNi₂ by 1.4 Å, and another search could end elsewhere."]}, "run_times": ["structure search with the learned potential PET-MAD and D3 (264 atoms): 1,044 s on 16 vCPUs (AMD EPYC).", "r²SCAN+rVV10 potentials and edges of a bulk crystal in our DFT code (42 atoms): 20 s on 16 vCPUs (AMD EPYC).", "HSE06 band edges of a bulk crystal in our DFT code (42 atoms): 17 s on 60 vCPUs (AMD EPYC).", "r²SCAN+rVV10 relaxation of a slab in our DFT code, 3 runs (168 to 264 atoms): 180 to 3,105 s each on 16 vCPUs (AMD EPYC).", "r²SCAN+rVV10 single point of a slab in our DFT code, 2 runs (264 atoms): 776 to 1,513 s each on 60 vCPUs (Intel Xeon).", "r²SCAN+rVV10 single point of a slab in our DFT code (168 atoms): 185 s on 16 vCPUs (AMD EPYC).", "r²SCAN+rVV10 relaxation of a slab in our DFT code, 2 runs (96 atoms): 635 to 1,282 s each on 16 vCPUs (AMD EPYC, Intel Xeon).", "r²SCAN+rVV10 single point of a slab in our DFT code, 2 runs (96 atoms): 629 to 1,161 s each on 16 vCPUs (AMD EPYC)."]}